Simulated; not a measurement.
{"formula": "CrPTe", "space_group": "P2_13", "property": "Bader charges", "method": {"name": "r²SCAN, with Bader's analysis of the density", "program": "our DFT code", "known_error": "In our tests on over 100 crystals, our DFT code's and VASP's mean charges of an element differed by 0.01 e in the median, and by about 0.3 e at most, in perchlorates, where our DFT code's match a calculation with all the electrons."}, "notes": ["A Bader charge is not an oxidation state: in a salt it's usually smaller, and in an alloy it also counts how the atoms share the space.", "Our own script averages the atoms' charges, and gives any maximum of the density on a bond between two like atoms of a non-metal or metalloid to those atoms.", "The values leave out spin–orbit coupling.", "The remaining notes are on the crystal's structure and ground state.", "r²SCAN can choose the wrong magnetic order, or give one to a crystal that really has none."], "caution": "The crystal's structure or ground state is in some doubt; see the notes after the results.", "values": {"mean_charges_e": {"Cr": 1.07, "P": -0.78, "Te": -0.29}, "mean_basin_volumes_Å3": {"Cr": 11.6, "P": 21.8, "Te": 27.6}}, "structure": {"cell": {"a": 6.247}, "sites": [["Cr", "4a", 0.024, 0.024, 0.024], ["P", "4a", 0.6148, 0.6148, 0.6148], ["Te", "4a", 0.3833, 0.3833, 0.3833]], "relaxed_in": "r²SCAN", "starting_structure": "a guess, made by putting other elements into a known structure and scaling its cell"}, "ground_state": {"method": "r²SCAN", "program": "our DFT code", "energy_above_hull_meV_per_atom": 61, "magnetic_order": "ferromagnetic"}, "notes_on_the_results": {"notes": ["The remaining notes are on the crystal's structure and ground state.", "Without a U, the gap in r²SCAN of a compound with moments on an open d shell can be several times too narrow."]}, "run_times": {"this_property": ["Our DFT code, r²SCAN single point with Bader charges (12 atoms, 250 k-points, spin-polarised): 80 s on 4 vCPUs (AMD EPYC)."]}}